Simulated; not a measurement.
{"formula": "Ba2Ir7O18", "space_group": "P-1", "property": "orbital make-up of the electronic states", "method": {"name": "r²SCAN, with Löwdin's projections of the states", "program": "our DFT code", "known_error": "In our tests on 61 crystals, our DFT code and VASP agreed within 0.05 eV on a centre and 1 point on a share nine times in ten, but another choice of orbitals often changes a share by 10 to 60% of itself, and typically moves a centre by 0.1 eV, or by 0.3 for an early metal's d and 0.7 for a metal's p."}, "notes": ["Our DFT code projects the states on free atoms' orbitals, made orthogonal by Löwdin's method, and our own script averages over energy, so counts and shares are approximate.", "A shell's centre is the mean energy of the middle 80% of its filled states, over all its element's atoms, and its marks are the means around their 10% and 90% points. Its count includes its share of the bonds, so a formally empty shell has one too.", "What a shell has below the lowest energy that is counted, as in the 2s bands of N, O and F, is left out, so its count can be short.", "Energies are from the Fermi level, and states are counted down to −12 eV, or −17 for Ba 5p. A shell may have gaps between its marks, so its centre is a mean and needn't be a level. Weight in a distant band can pull a mark far out, and the centre too.", "Densities of states are of both spins, and are converged to about 5%, except beside narrow peaks and in dips. Those at the Fermi level are averaged over about 0.1 eV, so beside a steep edge they take in its tail.", "The rest of the states lies in shells that aren't named, such as most elements' outer s, or in no orbital, as between the atoms. Most metals' empty p shells aren't projected on, so their neighbours' counts and shares take in part of that weight.", "The empty d shell of Ba is projected on for the shares, and not for the counts.", "The d shell of Ba is wide enough to take in part of the neighbours' states, so its weight at the Fermi level can be too high.", "These states are calculated without spin–orbit coupling, which would split Ba 5p and Ir 5d.", "The remaining notes are on the crystal's structure and ground state.", "Without a U, r²SCAN can turn an insulating oxide or halide with moments into a metal.", "The magnetic orders were compared without spin–orbit coupling, which is strong on Ir, and can change which is lowest.", "r²SCAN can give a metal moments that are too large, or that the real one lacks, and can choose the wrong order."], "caution": "The crystal's structure or ground state is in some doubt; see the notes after the results.", "values": {"filled_shells": {"Ba 5p": {"electrons_per_atom": 5.9, "centre_eV": -11.68, "lower_mark_eV": -11.8, "upper_mark_eV": -10.3}, "Ir 5d": {"electrons_per_atom": 6.6, "centre_eV": -4.02, "lower_mark_eV": -7.9, "upper_mark_eV": -0.6}, "O 2p": {"electrons_per_atom": 4.9, "centre_eV": -4.69, "lower_mark_eV": -7.8, "upper_mark_eV": -1.5}}, "states_at_the_fermi_level_per_eV_per_atom": 0.35, "mean_states_per_eV_per_atom_in_ranges_from_the_fermi_level": {"−1.5 to 0 eV": 0.62, "−0.3 to 0 eV": 0.42, "0 to 0.3 eV": 0.46, "0 to 1.5 eV": 0.27}, "shares_at_the_fermi_level_percent": {"Ir 5d": 53, "O 2p": 44, "Ba 5d": 1, "the rest": 2}, "states_at_the_fermi_level_per_eV_per_atom_of_its_element": {"Ba 5d": 0.049, "Ir 5d": 0.71, "O 2p": 0.23}}, "structure": {"cell": {"a": 6.787, "b": 7.09, "c": 7.592, "alpha": 92.66, "beta": 95.89, "gamma": 115.02}, "sites": [["Ba", "2i", 0.3152, 0.6876, 0.1234], ["Ir", "1a", 0, 0, 0], ["Ir", "2i", 0.1736, 0.3776, 0.699], ["Ir", "2i", 0.1911, 0.8726, 0.6847], ["Ir", "2i", 0.3959, 0.2801, 0.3842], ["O", "2i", 0.0778, 0.2759, 0.9224], ["O", "2i", 0.0941, 0.6, 0.7766], ["O", "2i", 0.0981, 0.1276, 0.251], ["O", "2i", 0.0984, 0.7639, 0.4424], ["O", "2i", 0.2735, 1.0009, 0.9292], ["O", "2i", 0.2787, 0.1652, 0.6121], ["O", "2i", 0.3172, 0.5069, 0.4851], ["O", "2i", 0.4722, 0.555, 0.8097], ["O", "2i", 0.4933, 0.92, 0.6694]], "relaxed_in": "r²SCAN", "starting_structure": "a guess, made by putting other elements into another crystal's structure, and relaxing or resizing it with learned potentials"}, "ground_state": {"method": "r²SCAN", "program": "our DFT code", "energy_above_hull_meV_per_atom": 0, "magnetic_order": "antiferromagnetic", "kind_of_order_is_decided_in_this_method": false}, "notes_on_the_results": {"notes": ["Within 1.5 eV of the Fermi level the density of states, per eV and atom and averaged over about 0.1 eV, is highest (0.77) at −1.10 eV. It stays above half of that from −1.78 to −0.03 eV, which reaches beyond those 1.5 eV. Within 1.5 eV of the Fermi level it is lowest (0.000) at the upper end of that range.", "The remaining notes are on the crystal's structure and ground state.", "The magnetic order is undecided, since the lowest states are too close to rank with confidence.", "Spin–orbit coupling takes the ground state's density of states at the Fermi level from 0.35 to 0.45 per eV per atom.", "Spin–orbit coupling takes the ground state's largest spin moment from 0.32 to 0.13 μB."]}, "run_times": {"this_property": ["Our DFT code, r²SCAN single point with density of states, 2 runs (54 atoms, 80 k-points, 560-point k-mesh for the density of states, spin-polarised): 20 to 23 min each on 16 vCPUs (AMD EPYC).", "Of these, the runs added for the analysis of the shells (methods run: r²SCAN) used 5.2 vCPU-hours.", "Of these, the runs added for the analysis of the Fermi level (methods run: r²SCAN) used 6.2 vCPU-hours.", "A calculation may also rest on runs that weren't added for it."]}}